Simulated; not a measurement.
{"material": "I4₁/amd TiO₂(112) on R-3m NaLuS₂(10-14)", "family": "junctions of semiconductors and insulators", "design": {"substrate": "NaLuS2", "film": "TiO2 I4_1/amd", "fit": 1}, "method": "One abrupt interface between two stoichiometric slabs in vacuum, at 0 K, with the film strained to the substrate. Indices are on the axes of each space group's standard setting. Each crystal was relaxed beforehand in r²SCAN+rVV10 in VASP. The learned potential PET-MAD ranked its faces and endings, and with D3 chose the arrangement, and but for magnetic metals and some other magnets set the film's thinning and inner displacements and each slab's far face, which DFT holds as they are. r²SCAN+rVV10 in our DFT code (PAW, 480 eV, dipole correction) relaxed up to 6 Å on each side of the interface, and the same atoms of each slab alone, for up to three pairs of endings. The values are those of the pair with the highest work of separation less the cost of its two cuts, which is the potential's less what the bare slabs gain in DFT. Band edges are those of the unstrained bulk crystals in HSE06, plus any spin–orbit shift from r²SCAN in VASP, lined up by the atoms' potentials in each slab's middle, and followed to the interface along any field there.", "check_against_measurements": {"summary": "The valence offsets were compared with published measurements on 103 pairs, whatever face was measured, and the conduction offsets on 40, many of them derived from measured gaps. They were 0.91 and 0.93 eV off (root mean square). Half of the valence offsets were within 0.38 eV, but 19 missed by over 1 eV, and the worst by 3.9 eV. Sorted afterwards, those with a face that is said to be made neutral by a partly filled plane, or with a warning of a field, did no better than predicting no change, and those with a gap of over 6 eV were about 1.2 eV off. The work and the dipole are unchecked. About a fifth of the library was added after this comparison: most of its magnets, ordered alloys and semimetals, every crystal of over 24 atoms, and those with Pr, Nd or a noble gas.", "properties": {"valence offset": {"bar": "missed, with a mean error in a change of 0.92 eV, against a bar of 0.35 and 1.76 for predicting no change", "least_change_taken_as_resolved": "0.95 eV"}, "conduction offset": {"bar": "missed, with a mean error in a change of 0.70 eV, against a bar of 0.35 and 1.42 for predicting no change", "least_change_taken_as_resolved": "0.95 eV"}}}, "known_limit": "Where our DFT code holds a lanthanide's 4f shell in the core, it uses pslibrary's PAW files with an added f projector. That projector was set by agreement with VASP, so a repeat in VASP isn't wholly independent. Our DFT code often warns that a k-mesh, which is shifted off Γ, lacks the crystal's symmetry. For 107 bulk crystals with that warning, the HSE06 gaps were within 0.1 eV of VASP's. Its effect on the slabs is untested.", "warnings": ["The 4f electrons of Lu are held in the core, as for a trivalent atom, by pslibrary's PAW files with an added f projector that was set by agreement with VASP.", "Nothing tests how far the two crystals would react in time, or whether this interface could be grown. Other faces, endings or oxygen contents can give very different values."], "caution": "Some of these results are doubtful; see the notes after them.", "substrate": {"formula": "NaLuS2", "space_group": "R-3m", "lattice_lengths_A": [3.865, 3.865, 19.616], "face": "(10-14)", "cells_in_the_ending": 1, "outer_planes_before_relaxing": "NaLuS₂, NaLuS₂ at 2.9 Å", "on_the_relaxed_bare_face": "each element's outermost atom lies at a depth of 0.0 Å for S, 0.1 Å for Na and 0.3 Å for Lu", "hse06_gap_eV": 3.25, "r2scan_rvv10_gap_without_spin_orbit_coupling_eV": 2.73, "spin_orbit_coupling_included": true, "bare_ionisation_energy_eV": 5.74, "bare_electron_affinity_eV": 2.5}, "film": {"formula": "TiO2", "space_group": "I4_1/amd", "lattice_lengths_A": [3.785, 3.785, 9.516], "face": "(112)", "cells_in_the_ending": 1, "outer_planes_before_relaxing": "O₂, Ti₂ at 1.0 Å, O₂ at 1.9 Å, O₂ at 2.3 Å", "on_the_relaxed_bare_face": "each element's outermost atom lies at a depth of 0.0 Å for O and 1.0 Å for Ti", "note": "The lattice lengths are the unstrained crystal's, and the bare levels the strained film's.", "hse06_gap_eV": 3.59, "r2scan_rvv10_gap_without_spin_orbit_coupling_eV": 2.48, "spin_orbit_coupling_included": false, "bare_ionisation_energy_eV": 8.85, "bare_electron_affinity_eV": 5.25}, "fit": "2 cells of TiO₂(112) on 2 of NaLuS₂(10-14), with [1-31] along [1-210], in 61.2 Å² and 152 atoms; the film is strained by +3.9% and +0.8% in the plane and −2.6% along its normal", "values": {"valence_offset_eV": -2.06, "conduction_offset_eV": -1.71, "work_of_separation_J_per_m2": 1.09, "shortest_distance_across_A": 2.11, "interface_dipole_eV": 1.05, "alignment": "staggered (type II), with the lower conduction edge in TiO₂ and the higher valence edge in NaLuS₂"}, "standard_errors": {}, "definitions": {"valence_offset_eV": "The film's valence edge less the substrate's.", "conduction_offset_eV": "The film's conduction edge less the substrate's.", "work_of_separation_J_per_m2": "The energy to part the interface into two relaxed slabs, with the film still strained.", "shortest_distance_across_A": "The shortest distance between an atom of the substrate and one of the film.", "interface_dipole_eV": "How far joining raises the film's levels against the substrate's, from where a common vacuum level puts them."}, "search": ["the learned potential PET-MAD, with D3's dispersion, relaxed 32 placings, and has a work of separation of 1.10 J/m² for this one", "NaLuS₂ ends, before relaxing and in one cell of its face, in NaLuS₂, NaLuS₂ at 2.9 Å", "TiO₂ ends, before relaxing and in one cell of its face, in O₂, Ti₂ at 1.0 Å, O₂ at 1.9 Å, O₂ at 2.3 Å"], "other_endings": [], "bonding": "shortest distance across 2.11 Å (O–Lu, the film's atom first); contacts within 1.17 times their covalent radii and 0.7 Å of both atoms' shortest: O–Lu 3.3 per nm² at 2.11–2.12 Å, O–Na 3.3 per nm² at 2.21–2.25 Å, Ti–S 3.3 per nm² at 2.63–2.70 Å", "structure": {"cell_A": [[7.73, 0.0, 0.0], [0.0, 7.917, 0.0], [0.0, 0.0, 50.4]], "symbols": "S Na Lu S S Na Lu S S Na Lu S S Na Lu S S Na Lu S S Na Lu S S Na Lu S S Na Lu S S Na Lu S S Na Lu S S Na Lu S S Na Lu S S Na Lu S S Na Lu S O O Ti Ti O O O O Ti Ti O O O O Ti Ti O O O O Ti Ti O O O O Ti Ti O O O O Ti Ti O O O O Ti Ti O O O O Ti Ti O O O O Ti Ti O O O O Ti Ti O O O O Ti Ti O O O O Ti Ti O O O O Ti Ti O O O O Ti Ti O O O O Ti Ti O O O O Ti Ti O O", "substrate_atoms": 56, "positions_from_the_learned_potential_A": [[1.94, 6.63, 7.05], [3.87, 4.53, 7.17], [3.87, 0.44, 7.38], [1.93, 2.33, 7.28], [3.87, 0.58, 9.95], [1.93, 6.38, 9.93], [1.93, 2.47, 9.95], [3.87, 4.3, 10.05], [1.93, 2.48, 12.64], [3.86, 0.37, 12.73], [3.86, 4.33, 12.73], [1.93, 6.18, 12.82], [3.86, 4.36, 15.41], [1.93, 2.26, 15.5], [1.93, 6.21, 15.5], [3.86, 0.15, 15.59], [1.93, 6.25, 18.17], [3.86, 4.14, 18.26], [3.86, 0.18, 18.26], [1.93, 2.03, 18.35], [3.86, 0.2, 20.92], [1.94, 6.02, 21.12], [1.93, 2.08, 21.05], [3.87, 3.92, 21.12], [1.88, 2.08, 23.71], [7.72, 7.86, 23.73], [7.71, 3.91, 23.8], [1.96, 5.68, 24.15], [5.8, 6.63, 7.05], [0.0, 4.53, 7.17], [0.0, 0.44, 7.38], [5.8, 2.33, 7.28], [0.0, 0.58, 9.95], [5.8, 6.38, 9.93], [5.8, 2.47, 9.95], [0.0, 4.3, 10.05], [5.8, 2.48, 12.64], [7.73, 0.37, 12.73], [7.73, 4.33, 12.73], [5.8, 6.18, 12.82], [7.73, 4.36, 15.41], [5.8, 2.26, 15.5], [5.8, 6.21, 15.5], [7.73, 0.15, 15.59], [5.8, 6.25, 18.17], [7.73, 4.14, 18.26], [7.73, 0.18, 18.26], [5.8, 2.03, 18.35], [0.01, 0.2, 20.92], [5.8, 6.03, 21.1], [5.8, 2.07, 21.03], [7.73, 3.94, 21.1], [5.84, 2.0, 23.63], [3.89, 7.82, 23.7], [3.87, 3.9, 23.82], [5.75, 5.81, 24.1], [5.34, 6.48, 43.34], [2.57, 5.35, 43.35], [2.43, 3.74, 42.39], [3.75, 6.31, 42.35], [4.83, 0.03, 41.43], [3.99, 4.83, 41.4], [6.33, 3.37, 41.16], [3.41, 2.43, 41.18], [7.42, 4.71, 40.18], [4.67, 3.51, 40.15], [5.8, 4.91, 39.25], [4.88, 1.88, 39.22], [3.43, 4.32, 38.82], [4.33, 7.38, 38.85], [4.59, 5.65, 37.92], [1.72, 4.58, 37.9], [2.92, 5.89, 36.99], [1.97, 2.88, 36.97], [4.4, 1.41, 36.58], [5.35, 4.43, 36.59], [5.59, 2.72, 35.65], [6.59, 5.61, 35.63], [3.92, 2.96, 34.71], [6.84, 3.91, 34.7], [5.41, 6.4, 34.3], [2.48, 5.45, 34.32], [2.73, 3.75, 33.38], [3.73, 6.63, 33.36], [1.06, 3.99, 32.44], [3.98, 4.94, 32.42], [6.41, 3.47, 32.03], [3.49, 2.52, 32.05], [7.6, 4.78, 31.11], [4.73, 3.7, 31.09], [5.89, 5.05, 30.2], [5.02, 1.97, 30.18], [3.51, 4.45, 29.72], [4.44, 7.48, 29.78], [4.64, 5.82, 28.88], [1.85, 4.71, 28.77], [3.03, 5.99, 27.82], [2.01, 3.04, 27.79], [4.54, 1.55, 27.63], [5.47, 4.58, 27.62], [5.74, 3.06, 26.75], [6.83, 5.85, 26.54], [4.05, 3.11, 25.8], [7.08, 3.91, 25.85], [1.48, 2.52, 43.34], [6.44, 1.39, 43.35], [6.3, 7.7, 42.39], [7.61, 2.36, 42.35], [0.97, 3.99, 41.43], [0.12, 0.87, 41.4], [2.46, 7.33, 41.16], [7.28, 6.38, 41.18], [3.55, 0.75, 40.18], [0.81, 7.47, 40.15], [1.94, 0.95, 39.25], [1.01, 5.84, 39.22], [7.29, 0.36, 38.82], [0.47, 3.42, 38.85], [0.73, 1.69, 37.92], [5.59, 0.62, 37.9], [6.78, 1.93, 36.99], [5.84, 6.84, 36.97], [0.54, 5.37, 36.58], [1.48, 0.47, 36.59], [1.73, 6.68, 35.65], [2.73, 1.65, 35.63], [0.06, 6.92, 34.71], [2.97, 7.87, 34.7], [1.54, 2.44, 34.3], [6.35, 1.5, 34.32], [6.6, 7.71, 33.38], [7.59, 2.67, 33.36], [4.93, 0.03, 32.44], [0.11, 0.98, 32.42], [2.54, 7.43, 32.03], [7.35, 6.48, 32.05], [3.74, 0.82, 31.11], [0.87, 7.66, 31.09], [2.04, 1.11, 30.2], [1.12, 5.95, 30.14], [7.41, 0.47, 29.75], [0.58, 3.55, 29.76], [0.86, 1.87, 28.85], [5.78, 0.7, 28.86], [6.92, 1.99, 27.88], [5.87, 6.98, 27.8], [0.65, 5.51, 27.49], [1.64, 0.6, 27.63], [1.81, 6.99, 26.58], [3.05, 1.74, 26.67], [0.07, 7.25, 25.88], [3.11, 0.13, 25.76]], "relaxed_positions_A": [[1.94, 6.63, 7.05], [3.87, 4.53, 7.17], [3.87, 0.44, 7.38], [1.93, 2.33, 7.28], [3.87, 0.58, 9.95], [1.93, 6.38, 9.93], [1.93, 2.47, 9.95], [3.87, 4.3, 10.05], [1.93, 2.48, 12.64], [3.86, 0.37, 12.73], [3.86, 4.33, 12.73], [1.93, 6.18, 12.82], [3.86, 4.36, 15.41], [1.93, 2.26, 15.5], [1.93, 6.21, 15.5], [3.86, 0.15, 15.59], [1.93, 6.25, 18.17], [3.86, 4.14, 18.26], [3.86, 0.18, 18.26], [1.93, 2.03, 18.35], [3.86, 0.22, 20.93], [1.93, 6.02, 21.08], [1.93, 2.08, 21.03], [3.87, 3.92, 21.14], [1.88, 2.09, 23.73], [7.71, 7.88, 23.73], [7.7, 3.91, 23.81], [1.95, 5.69, 24.17], [5.8, 6.63, 7.05], [0.0, 4.53, 7.17], [0.0, 0.44, 7.38], [5.8, 2.33, 7.28], [0.0, 0.58, 9.95], [5.8, 6.38, 9.93], [5.8, 2.47, 9.95], [0.0, 4.3, 10.05], [5.8, 2.48, 12.64], [7.73, 0.37, 12.73], [7.73, 4.33, 12.73], [5.8, 6.18, 12.82], [7.73, 4.36, 15.41], [5.8, 2.26, 15.5], [5.8, 6.21, 15.5], [7.73, 0.15, 15.59], [5.8, 6.25, 18.17], [7.73, 4.14, 18.26], [7.73, 0.18, 18.26], [5.8, 2.03, 18.35], [0.01, 0.22, 20.93], [5.8, 6.03, 21.06], [5.8, 2.08, 21.03], [7.73, 3.94, 21.12], [5.83, 2.03, 23.65], [3.9, 7.83, 23.69], [3.85, 3.91, 23.84], [5.77, 5.81, 24.11], [5.32, 6.45, 43.31], [2.55, 5.32, 43.33], [2.41, 3.71, 42.36], [3.73, 6.29, 42.33], [4.81, 0.01, 41.4], [3.97, 4.81, 41.37], [6.31, 3.34, 41.13], [3.39, 2.4, 41.15], [7.4, 4.68, 40.15], [4.65, 3.49, 40.13], [5.78, 4.88, 39.22], [4.86, 1.85, 39.2], [3.41, 4.3, 38.8], [4.31, 7.35, 38.82], [4.57, 5.63, 37.9], [1.7, 4.55, 37.88], [2.9, 5.86, 36.96], [1.95, 2.86, 36.94], [4.38, 1.39, 36.55], [5.32, 4.4, 36.57], [5.57, 2.7, 35.63], [6.57, 5.58, 35.6], [3.9, 2.93, 34.69], [6.82, 3.88, 34.67], [5.38, 6.37, 34.28], [2.46, 5.43, 34.3], [2.71, 3.72, 33.35], [3.71, 6.61, 33.33], [1.04, 3.96, 32.42], [3.96, 4.91, 32.4], [6.39, 3.44, 32.01], [3.47, 2.5, 32.02], [7.58, 4.75, 31.08], [4.71, 3.68, 31.06], [5.88, 5.02, 30.17], [4.99, 1.96, 30.15], [3.51, 4.44, 29.71], [4.44, 7.47, 29.75], [4.65, 5.8, 28.84], [1.84, 4.71, 28.74], [3.04, 5.98, 27.79], [2.01, 3.04, 27.78], [4.54, 1.55, 27.57], [5.48, 4.57, 27.59], [5.75, 3.05, 26.71], [6.83, 5.86, 26.52], [4.04, 3.15, 25.8], [7.12, 3.91, 25.85], [1.45, 2.49, 43.31], [6.42, 1.37, 43.33], [6.28, 7.67, 42.36], [7.59, 2.33, 42.33], [0.95, 3.97, 41.4], [0.1, 0.85, 41.37], [2.44, 7.3, 41.13], [7.25, 6.36, 41.15], [3.53, 0.72, 40.15], [0.79, 7.45, 40.13], [1.92, 0.92, 39.22], [0.99, 5.81, 39.2], [7.27, 0.34, 38.8], [0.45, 3.4, 38.82], [0.71, 1.67, 37.9], [5.57, 0.59, 37.88], [6.76, 1.91, 36.96], [5.82, 6.82, 36.94], [0.52, 5.35, 36.55], [1.46, 0.44, 36.57], [1.71, 6.65, 35.63], [2.7, 1.62, 35.6], [0.04, 6.89, 34.69], [2.95, 7.84, 34.67], [1.52, 2.41, 34.28], [6.33, 1.47, 34.3], [6.58, 7.68, 33.35], [7.57, 2.65, 33.33], [4.91, 0.0, 32.42], [0.09, 0.95, 32.4], [2.52, 7.4, 32.01], [7.33, 6.46, 32.02], [3.72, 0.79, 31.08], [0.85, 7.64, 31.06], [2.03, 1.08, 30.18], [1.1, 5.94, 30.12], [7.39, 0.47, 29.73], [0.58, 3.53, 29.74], [0.87, 1.86, 28.82], [5.77, 0.71, 28.82], [6.92, 1.98, 27.84], [5.86, 6.98, 27.78], [0.66, 5.5, 27.47], [1.65, 0.61, 27.59], [1.82, 6.97, 26.54], [3.04, 1.74, 26.62], [0.08, 7.26, 25.89], [3.13, 0.13, 25.75]], "largest_force_eV_per_A": 0.013}, "notes_on_the_results": {"warnings": ["The slab of TiO₂ carries a field, by which its levels are put 0.19 eV lower at the interface than in its middle. The values are less sure for that."]}, "run_times": ["structure search with the learned potential PET-MAD and D3 (152 atoms): 282 s on 16 vCPUs (AMD EPYC).", "r²SCAN+rVV10 potentials and edges of a bulk crystal in our DFT code (4 atoms): 4 s on 16 vCPUs (AMD EPYC).", "HSE06 band edges of a bulk crystal in our DFT code (4 atoms): 17 s on 16 vCPUs (AMD EPYC).", "r²SCAN+rVV10 potentials and edges of a bulk crystal in our DFT code (6 atoms): 7 s on 16 vCPUs (Intel Xeon).", "HSE06 band edges of a bulk crystal in our DFT code (6 atoms): 8 s on 16 vCPUs (AMD EPYC).", "r²SCAN+rVV10 relaxation of a slab in our DFT code, 2 runs (56 to 152 atoms): 75 to 1,103 s each on 16 vCPUs (Intel Xeon).", "r²SCAN+rVV10 single point of a slab in our DFT code, 2 runs (56 to 152 atoms): 117 to 1,330 s each on 16 vCPUs (Intel Xeon).", "r²SCAN+rVV10 relaxation of a slab in our DFT code (96 atoms): 37 s on 16 vCPUs (AMD EPYC).", "r²SCAN+rVV10 single point of a slab in our DFT code (96 atoms): 72 s on 16 vCPUs (Intel Xeon)."]}